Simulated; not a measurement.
{"formula": "MnIn5", "space_group": "I4/mcm", "property": "Bader charges", "method": {"name": "r²SCAN, with Bader's analysis of the density", "program": "our DFT code", "known_error": "In our tests on over 100 crystals, our DFT code's and VASP's mean charges of an element differed by 0.01 e in the median, and by about 0.3 e at most, in perchlorates, where our DFT code's match a calculation with all the electrons."}, "notes": ["Sites are numbered by element in the order of the structure's list, and are given only where an element's atoms differ by 0.05 e or more.", "A Bader charge is not an oxidation state: in a salt it's usually smaller, and in an alloy it also counts how the atoms share the space.", "Our own script averages the atoms' charges, and gives any maximum of the density on a bond between two like atoms of a non-metal or metalloid to those atoms.", "Electrons between the atoms, as in an electride, count as an atom's unless the density has a maximum there.", "The remaining notes are on the crystal's structure and ground state.", "r²SCAN can give a metal moments that are too large, or that the real one lacks, and can choose the wrong order."], "structure": {"cell": {"a": 7.22, "c": 11.103}, "sites": [["Mn", "4a", 0, 0, 0.25], ["In", "4c", 0, 0, 0], ["In", "16l", 0.154, 0.654, 0.1423]], "relaxed_in": "r²SCAN", "starting_structure": "a guess, made by putting other elements into a known structure and scaling its cell"}, "values": {"mean_charges_e": {"Mn": 0.26, "In": -0.05}, "charges_of_unlike_sites_e": {"In1": -0.14, "In2": -0.03}, "mean_basin_volumes_Å3": {"Mn": 15.9, "In": 25.8}}, "ground_state": {"method": "r²SCAN", "program": "our DFT code", "energy_above_hull_meV_per_atom": 21, "magnetic_order": "antiferromagnetic"}, "run_times": {"this_property": ["Our DFT code, r²SCAN single point with Bader charges (24 atoms, 150 k-points, spin-polarised): 74 s on 16 vCPUs (AMD EPYC)."]}}